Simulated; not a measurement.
{"material": "amorphous Si₆₅Sc₂₈Y₇ oxide", "family": "silicate, aluminate and oxynitride glasses", "design": {"Al": 0, "Mg": 0, "Sr": 0, "La": 0, "Y": 7, "Sc": 28, "Ta": 0, "Ti": 0, "nitrogen": 0}, "nominal_atomic_percent": {"Si": 23.01, "Sc": 9.91, "Y": 2.48, "O": 64.6}, "method": "One small cell of this glass, which a learned potential quenched from the melt. r²SCAN in the DFT code relaxed the atoms without spin, in a cell whose volume the potential had set, and HSE06 was run on the result. A gap lies between a cell's highest filled and lowest empty levels at Γ, so tail and defect states count. The formation energy is from the elements' crystals and O₂ and N₂ molecules, with no correction. The quench is many orders of magnitude faster than any real melt's, and the glass has no hydrogen or pores, so a deposited film may be denser or lighter. This composition may crystallise or unmix when it is really melted.", "check_against_measurements": "None of these values has been checked against measurements.", "atoms_in_the_cell": {"O": 53, "Sc": 8, "Si": 19, "Y": 2}, "shows_crystalline_order": false, "formation_energy_ev_per_atom": -3.162, "r2scan_gap_ev": 4.442, "hse06_gap_ev": 5.797, "relaxation": {"converged": true, "steps": 6, "energy_change_ev": -0.078, "largest_force_left_ev_per_angstrom": 0.027}, "structure_from_the_learned_potential": {"cubic_cell_side_angstrom": 10.463, "positions_angstrom": {"O": [[3.262, 10.231, 9.946], [7.497, 2.377, 8.186], [8.173, 3.911, 10.293], [1.158, 6.738, 6.404], [0.991, 1.217, 4.19], [5.76, 1.782, 2.893], [5.658, 0.122, 0.792], [10.225, 5.676, 8.459], [5.578, 6.527, 3.137], [5.715, 3.932, 9.424], [8.397, 0.334, 6.489], [3.466, 3.49, 0.202], [3.376, 0.94, 5.797], [0.845, 9.767, 0.042], [4.311, 6.011, 10.403], [7.617, 5.05, 7.978], [5.748, 2.081, 5.523], [5.756, 8.54, 5.927], [0.671, 9.021, 7.75], [4.122, 8.718, 7.964], [9.95, 5.663, 0.626], [1.77, 6.293, 9.925], [8.663, 9.478, 0.604], [1.585, 4.572, 4.239], [5.468, 4.351, 1.612], [4.147, 6.43, 6.291], [6.496, 4.114, 3.958], [1.031, 2.577, 1.915], [3.956, 3.33, 6.94], [2.57, 5.649, 1.897], [1.734, 1.604, 8.614], [3.978, 3.479, 4.031], [9.908, 6.177, 3.84], [9.867, 8.366, 5.509], [9.992, 4.715, 5.96], [1.989, 9.117, 5.506], [7.228, 9.947, 2.824], [2.896, 8.105, 0.949], [2.364, 10.417, 2.093], [4.748, 9.853, 3.336], [8.565, 7.753, 8.022], [4.672, 1.084, 7.987], [7.624, 6.502, 10.147], [7.059, 10.091, 8.438], [0.894, 3.755, 9.83], [7.789, 5.437, 2.074], [9.374, 0.711, 8.972], [7.757, 7.739, 4.587], [9.788, 3.342, 3.687], [9.486, 0.927, 2.327], [9.568, 8.71, 2.932], [6.078, 7.128, 8.053], [1.82, 4.496, 7.264]], "Sc": [[2.681, 3.262, 8.699], [7.777, 8.93, 6.491], [2.583, 3.823, 2.468], [9.67, 9.177, 9.381], [5.216, 10.137, 9.374], [2.584, 0.019, 4.104], [3.187, 4.775, 5.701], [5.922, 8.266, 3.923]], "Si": [[0.504, 5.303, 9.873], [10.414, 4.696, 4.373], [4.905, 7.647, 7.037], [2.902, 6.545, 0.615], [5.501, 2.836, 4.095], [0.077, 1.974, 3.125], [7.513, 6.6, 8.517], [4.506, 1.838, 6.559], [7.252, 3.774, 8.926], [0.502, 5.395, 7.052], [4.767, 4.453, 0.17], [5.777, 0.246, 2.371], [0.837, 8.322, 6.297], [8.76, 9.892, 2.133], [6.326, 5.177, 2.732], [2.365, 9.63, 0.695], [8.064, 0.859, 7.986], [9.299, 7.648, 4.126], [8.367, 5.364, 0.588]], "Y": [[0.425, 1.617, 10.352], [2.568, 10.285, 7.703]]}}, "structure_relaxed_by_dft": {"cubic_cell_side_angstrom": 10.463, "positions_angstrom": {"O": [[3.282, 10.227, 9.95], [7.493, 2.349, 8.201], [8.172, 3.897, 10.298], [1.153, 6.749, 6.409], [0.967, 1.224, 4.19], [5.734, 1.783, 2.881], [5.691, 0.129, 0.791], [10.23, 5.658, 8.45], [5.584, 6.523, 3.137], [5.711, 3.947, 9.408], [8.417, 0.307, 6.513], [3.464, 3.512, 0.198], [3.374, 0.921, 5.8], [0.852, 9.807, 0.043], [4.311, 6.023, 10.377], [7.632, 5.027, 7.975], [5.733, 2.085, 5.512], [5.738, 8.565, 5.927], [0.655, 9.003, 7.788], [4.123, 8.704, 7.976], [9.944, 5.674, 0.607], [1.765, 6.301, 9.917], [8.68, 9.433, 0.635], [1.588, 4.567, 4.24], [5.477, 4.366, 1.596], [4.123, 6.447, 6.268], [6.515, 4.103, 3.937], [1.034, 2.594, 1.911], [3.938, 3.321, 6.934], [2.591, 5.646, 1.88], [1.754, 1.614, 8.648], [3.986, 3.486, 4.02], [9.914, 6.19, 3.841], [9.844, 8.367, 5.539], [9.994, 4.721, 5.951], [1.964, 9.129, 5.548], [7.244, 9.966, 2.836], [2.888, 8.108, 0.939], [2.378, 10.41, 2.094], [4.77, 9.828, 3.318], [8.55, 7.746, 8.052], [4.67, 1.093, 7.979], [7.586, 6.462, 10.138], [7.061, 10.072, 8.443], [0.905, 3.764, 9.819], [7.797, 5.442, 2.077], [9.368, 0.706, 9.003], [7.751, 7.732, 4.594], [9.783, 3.359, 3.674], [9.504, 0.939, 2.294], [9.587, 8.743, 2.978], [6.08, 7.088, 8.003], [1.824, 4.502, 7.248]], "Sc": [[2.673, 3.269, 8.689], [7.762, 8.915, 6.513], [2.614, 3.829, 2.441], [9.693, 9.17, 9.429], [5.217, 10.156, 9.377], [2.544, 0.02, 4.107], [3.194, 4.773, 5.698], [5.917, 8.258, 3.936]], "Si": [[0.503, 5.307, 9.863], [10.422, 4.7, 4.37], [4.892, 7.647, 7.026], [2.908, 6.55, 0.595], [5.505, 2.838, 4.085], [0.079, 1.989, 3.112], [7.508, 6.574, 8.509], [4.495, 1.834, 6.547], [7.254, 3.763, 8.926], [0.506, 5.402, 7.04], [4.764, 4.468, 0.157], [5.783, 0.239, 2.372], [0.808, 8.327, 6.329], [8.772, 9.9, 2.15], [6.329, 5.177, 2.729], [2.372, 9.638, 0.69], [8.069, 0.829, 8.003], [9.297, 7.66, 4.146], [8.362, 5.357, 0.585]], "Y": [[0.411, 1.65, 10.353], [2.56, 10.273, 7.694]]}}, "run_times": ["a learned potential's quench at 7 K/ps in LAMMPS, 4 melts to a run, 4 runs (401 atoms): 3,614 to 4,627 s each on 4 vCPUs (AMD EPYC).", "a learned potential's quench of 6 small cells in LAMMPS (79 atoms): 202 s on 4 vCPUs (AMD EPYC).", "r²SCAN relaxation, 6 runs (79 to 82 atoms): 44 to 86 s each on 16 vCPUs (Intel Xeon).", "r²SCAN single point, 6 runs (79 to 82 atoms): 7 to 11 s each on 16 vCPUs (Intel Xeon).", "HSE06 single point, 6 runs (79 to 82 atoms): 21 to 31 s each on 16 vCPUs (Intel Xeon)."]}